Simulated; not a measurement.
{"reaction": "Al(CH3)2Cl + AlH3 → AlH(CH3)Cl + AlH2(CH3)", "what": "Exchange of ligands in the gas: CH3 on Al changes places with H on the Al of AlH3.", "about": "One reaction of two uncharged molecules in the gas. The first is a precursor for atomic layer or chemical vapour deposition, a fragment of one or the product of its earlier exchanges, and the other a co-reactant, etchant, by-product or radical that it may meet. Such reactions run where doses overlap, and are only analogues of those on a surface. The reaction was listed by rule, so the same pair may react faster in another way, and its molecules may never have been made. Each is taken as a monomer, though some, such as BH3 and many of Al's, dimerise. Formulas show which atoms are joined, and no multiple bonds.", "method": {"program": "PySCF 2.15.1, in Gaussian basis sets with density fitting. Elements beyond Kr have scalar-relativistic core potentials, and lighter ones no relativity.", "search": "The learned potential OrbMol-v2 searched each molecule's shapes, conformers and spins. It sought the path from random guesses with the bonds half made, and by drawing the free molecules together, and followed each saddle down on both sides. Isomers of one complex are taken to interconvert freely.", "structures": "The lowest few forms of each molecule and the lowest path's saddles were relaxed in ωB97X-D3(BJ), in def2-TZVP with def2-SVP on C and H. So were that path's intermediates, and the reactants' complex and the deepest one where the potential binds them by over 34 kJ/mol, in one whole spin. That functional also gave the harmonic vibrations (by finite differences), the dipoles, the Mayer bond orders and the Hirshfeld charges, whose free atoms are spherical, spin-restricted Hartree–Fock ones.", "energies": "Single points on those structures in def2-TZVPD, with no counterpoise correction. ωB97M-V is the main method, and each molecule has the spin that is lowest in it. Open shells are unrestricted, and so is a singlet saddle, pair's complex or molecule with a partly filled d shell, where ωB97X-D3(BJ) finds that lower. Those states were tested for stability only in that functional, from which the others start. The d⁰ molecules of Cr, Ru and Os were tested too, unless a doubt says otherwise, but are taken as open shells only where all four functionals prefer that by 8 kJ/mol or more, since exact exchange favours it. Other singlet molecules are restricted and untested. r²SCAN has no exact exchange, and usually puts barriers too low. Spin–orbit coupling is left out, but for the levels of free O, OH and halogen atoms, which are from separate first-order PBE0 runs in our DFT code.", "CCSD(T)": "On restricted Hartree–Fock orbitals with a frozen core, in def2-TZVPP, plus MP2's change on going to def2-QZVPP. It isn't extrapolated to a complete basis. Transition metals' outer s and p shells, and the d shells of Ga to Br and In to I, are correlated in these valence bases with no counterpoise correction, which overbinds their saddles and complexes (by up to 26 kJ/mol, or 39%, in a few tests in MP2).", "thermal_terms": "Ideal gases at 1 bar, of rigid rotors with unscaled harmonic vibrations, each in one conformer. The entropy of modes under about 100 cm⁻¹ is damped by Grimme's formula. All the methods share these terms.", "rates": "Transition-state theory from the free reactants over each saddle, with Eckart's tunnelling. That is in series with their meeting, as hard spheres 5 Å across, and with the products' parting, by detailed balance with such a meeting (or for a single product, with its falling apart at kT/h). They're forward rates, in the limit of high pressure, with any complex in a steady state. An error of 10 kJ/mol changes one eightfold at 300 °C. The shared entropies' error can be tenfold too, and isn't in the spread."}, "known_errors": ["Against measurements on small molecules, ωB97M-V missed three of our five marks. Its reaction enthalpies are off by 7 kJ/mol on average (8%) in 27 cases with no transition metal, which passed, and by 20 (24%) in 14 with one, which missed. Its 16 rates of abstraction are off threefold on average, which passed. Its 12 other rates are off twentyfold, and their changes between like cases by 106%, which missed. The worst are its only two of transition metals: Ti(NMe2)4 with NH3 is ten million times too slow, for no known reason, and Fe(CO)4 with H2, which changes spin, 20,000 times too fast. Its 20 activation energies are off by 7 kJ/mol (42%), which missed. In that order CCSD(T), which lacks that Ti case, is off by 6%, 16%, elevenfold, eightfold and 21%. Four more cases have no calculated rate. Nearly all the rates are of silanes and germanes, and none is of Mo, W, Ru, Rh or Ir, nor of an exchange between centres, a silylation, an addition to an oxo or a transfer of O.", "In 47 random cases with a rate, most of them small, a separate search from other random starts gave one over ten times higher in 1 (2%), by 300,000 times, and over ten times lower in 2.", "DFT refines only the potential's lowest saddle for a stage, unless that fails. "], "molecules": {"Al(CH3)2Cl": {"spin": "singlet", "reacting_bonds": ["Al–C 1.94 Å, order 1.10"], "charges_e": ["Al +0.58"], "dipole_D": 2.18, "symmetry_number": 2}, "AlH3": {"spin": "singlet", "reacting_bonds": ["Al–H 1.59 Å, order 0.95"], "charges_e": ["Al +0.49"], "dipole_D": 0.0, "symmetry_number": 6}, "AlH(CH3)Cl": {"spin": "singlet", "reacting_bonds": ["Al–H 1.58 Å, order 0.95"], "charges_e": ["Al +0.55"], "dipole_D": 1.95, "symmetry_number": 1}, "AlH2(CH3)": {"spin": "singlet", "reacting_bonds": ["Al–C 1.95 Å, order 1.07"], "charges_e": ["Al +0.52"], "dipole_D": 0.82, "symmetry_number": 2}}, "reaction_enthalpy_at_298_K_kJ_mol": {"ωB97M-V": 4.1, "PW6B95-D3(BJ)": 3.6, "PBE0-D3(BJ)": 3.9, "r²SCAN-D4": 3.6, "CCSD(T)": 4.2, "range": "0.6 kJ/mol, of values near zero", "signs": "agree"}, "of_which_zero_point_kJ_mol": 1.5, "reaction_entropy_at_298_K_J_mol_K": 21.5, "ωB97M-V_reaction_free_energy_at_1_bar_kJ_mol": {"100 °C": -4.0, "200 °C": -6.2, "300 °C": -8.4, "400 °C": -10.7}, "paths": [{"whole_spin": "singlet", "tries": 64, "path": "The lowest found. A lower one may exist.", "stages": [{"no_barrier": "On the potential the free reactants can fall together into an intermediate with both the old and the new bonds with no barrier. ωB97X-D3(BJ) single points at 16 places on that approach, from +1 to -138 kJ/mol over those molecules in their lowest spins, show none over 4 kJ/mol, though one between two of them wouldn't show, and that functional and basis tend to bind more than ωB97M-V does."}, {"no_barrier": "On the potential the free products can fall together into an intermediate with both the old and the new bonds with no barrier. ωB97X-D3(BJ) single points at 24 places on that approach, from +1 to -145 kJ/mol over those molecules in their lowest spins, show none over 4 kJ/mol, though one between two of them wouldn't show, and that functional and basis tend to bind more than ωB97M-V does."}], "lowest_complexes_found": [{"what": "the reactants' complex", "enthalpy_over_the_free_reactants_at_298_K_kJ_mol": {"ωB97M-V": -128.9, "PW6B95-D3(BJ)": -137.5, "PBE0-D3(BJ)": -139.0, "r²SCAN-D4": -140.2, "range": "11.3 kJ/mol, 8% of their mean size", "signs": "agree"}, "entropy_at_298_K_J_mol_K": -154.7, "parting": ["Al–C 1.94 Å, order 1.12", "Al–H 1.70 Å, order 0.49"], "forming": ["Al–H 1.74 Å, order 0.44", "Al–C 4.03 Å, order 0.00"], "other_bonds_between_the_two": ["Al–Al 2.81 Å, order 0.19", "Cl–Al 2.28 Å, order 0.66"], "charge_on_the_first_reactants_atoms_e": 0.05}, {"what": "the products' complex", "enthalpy_over_the_free_reactants_at_298_K_kJ_mol": {"ωB97M-V": -125.8, "PW6B95-D3(BJ)": -137.2, "PBE0-D3(BJ)": -140.2, "r²SCAN-D4": -142.6, "range": "16.8 kJ/mol, 12% of their mean size", "signs": "agree"}, "entropy_at_298_K_J_mol_K": -154.7, "parting": ["Al–C 3.85 Å, order 0.00", "Al–H 1.75 Å, order 0.46"], "forming": ["Al–H 1.73 Å, order 0.48", "Al–C 1.94 Å, order 1.12"], "other_bonds_between_the_two": ["Al–Al 2.58 Å, order 0.34", "Al–H 1.72 Å, order 0.48"], "charge_on_the_first_reactants_atoms_e": -0.07}, {"what": "an intermediate with both the old and the new bonds", "enthalpy_over_the_free_reactants_at_298_K_kJ_mol": {"ωB97M-V": -102.9, "PW6B95-D3(BJ)": -111.9, "PBE0-D3(BJ)": -116.2, "r²SCAN-D4": -119.0, "range": "16.1 kJ/mol, 14% of their mean size", "signs": "agree"}, "entropy_at_298_K_J_mol_K": -157.6, "parting": ["Al–C 2.10 Å, order 0.62", "Al–H 1.72 Å, order 0.47"], "forming": ["Al–H 1.72 Å, order 0.46", "Al–C 2.13 Å, order 0.59"], "other_bonds_between_the_two": ["Al–Al 2.56 Å, order 0.31"], "charge_on_the_first_reactants_atoms_e": 0.04}]}], "rates": {"no_saddle": "The methods enter only by the reaction's free energy, so their agreement says nothing of the rate's error.", "°C": [100, 200, 300, 400], "log10_rate_constant_cm3_per_molecule_and_s": {"ωB97M-V": [-9.4, -9.4, -9.3, -9.3], "PW6B95-D3(BJ)": [-9.4, -9.4, -9.3, -9.3], "PBE0-D3(BJ)": [-9.4, -9.4, -9.3, -9.3], "r²SCAN-D4": [-9.4, -9.4, -9.3, -9.3], "CCSD(T)": [-9.5, -9.4, -9.3, -9.3], "range": [0.1, 0.0, 0.0, 0.0]}, "ωB97M-V_log10_chance_per_collision": [-0.1, -0.1, -0.1, -0.1], "ωB97M-V_limited_at_300_°C_by": "the reactants' meeting, so this is only a ceiling, and the need to line up can make the real rate far lower"}, "doubts": ["Some of these results are doubtful; see the notes after them."], "notes_on_the_results": {"doubts": ["At 100 °C and 1 bar a complex's free energy in ωB97M-V is 67 kJ/mol under both the free reactants' and the products'. So once collisions have cooled it the pair can be held there, and the products may come far more slowly than this rate, which counts only free reactants."]}, "run_times": ["search over shapes, conformers and spins, with the learned potential OrbMol-v2, 4 runs (4 to 10 atoms): 13 to 28 s each on 4 vCPUs (AMD EPYC, Intel Xeon).", "ωB97X-D3(BJ) relaxations and vibrations, and single points in four functionals, in PySCF, 4 runs (4 to 10 atoms): 15 to 141 s each on 4 vCPUs (AMD EPYC).", "search for a reaction's path, with the learned potential OrbMol-v2 (14 atoms): 304 s on 16 vCPUs (AMD EPYC).", "ωB97X-D3(BJ) single points along a path, in PySCF, 2 runs (14 atoms): 130 to 232 s each on 8 vCPUs (AMD EPYC).", "ωB97X-D3(BJ) relaxation of a complex, its vibrations, and single points in four functionals, in PySCF, 3 runs (14 atoms): 425 to 477 s each on 8 vCPUs (AMD EPYC).", "CCSD(T) in a triple-zeta basis, and MP2 in that and a quadruple-zeta one, in PySCF (10 atoms): 167 s on 8 vCPUs (AMD EPYC).", "CCSD(T) in a triple-zeta basis, and MP2 in that and a quadruple-zeta one, in PySCF, 3 runs (4 to 7 atoms): 7 to 56 s each on 4 vCPUs (AMD EPYC)."]}